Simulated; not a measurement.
{"formula": "Ba2Nb2O7", "space_group": "Cmc2_1", "property": "a calculation that gave no result", "of": {"calculation": "a search for hops in a learned potential", "settings": {"ion": "O", "by": "interstitial"}}, "method": {"name": "a search for hops in a learned potential, for the crystal as relaxed in r²SCAN", "program": "UPET 0.3.1, and the DFT code"}, "notes": ["The remaining notes are on the crystal's structure and ground state.", "In a wide-gap oxide of Ti, V, Nb, Ta, Mo or W, the gap in r²SCAN is typically 0 to 15% below the measured edge of absorption, by our tests."], "structure": {"cell": {"a": 4.018, "b": 27.277, "c": 6.019}, "sites": [["Ba", "4a", 0, 0.0514, 0], ["Ba", "4a", 0, 0.2008, 0.4276], ["Nb", "4a", 0, 0.3364, 0.451], ["Nb", "4a", 0, 0.4389, 0.9934], ["O", "4a", 0, 0.0531, 0.5242], ["O", "4a", 0, 0.1527, 0.9833], ["O", "4a", 0, 0.2873, 0.6632], ["O", "4a", 0, 0.2968, 0.2116], ["O", "4a", 0, 0.3906, 0.7828], ["O", "4a", 0, 0.403, 0.2788], ["O", "4a", 0, 0.4941, 0.7899]], "relaxed_in": "r²SCAN", "starting_structure": "a guess, made by putting other elements into another crystal's structure, and relaxing or resizing it with learned potentials"}, "ground_state": {"method": "r²SCAN", "program": "dft", "energy_above_hull_meV_per_atom": 10, "magnetic_order": "none"}, "notes_on_the_results": {"notes": ["No barrier is given for interstitial O, since the search in the learned potential failed to reach the saddle of a hop that may decide the barrier, and a second search, in PET-OMat, gave no sound path either. So DFT had no sound path to calculate. The search ran in the learned potential PET-MAD, in a supercell of 88 atoms that repeats every 10.0 Å, with the crystal's lattice held. The interstitial and its saddles were then relaxed again in a cell of 264 atoms (16.1 Å), whose energies are given. The potential has no notion of charge. The interstitial can rest in several forms. Form A is at (0.19, 0.61, 0.34), with 1 Nb at 2.01 Å and 1 O at 1.46 Å. Form B, which is 0.79 eV lower, is at (0.50, 0.60, 0.36), with 2 Nb at 2.02 Å, 2 Ba at 2.74 to 2.79 Å and 3 O at 2.28 to 2.46 Å. Form C, which is 0.06 eV higher, is at (0.00, 0.63, 0.44), with 1 Nb at 2.00 Å and 1 O at 1.45 Å. Form D, which is 0.31 eV higher, is at (0.00, 0.17, 0.86), with 2 Nb at 2.13 to 2.21 Å and 1 O at 1.47 Å. Form E, which is 0.33 eV higher, is at (0.50, 0.00, 0.42), with 1 Nb at 2.01 Å and 1 O at 1.45 Å. Form F, which is 0.46 eV higher, is at (0.00, 0.37, 0.13), with 2 Nb at 2.13 to 2.28 Å and 1 O at 1.46 Å. Form G, which is 0.46 eV higher, is at (0.34, 0.01, 0.70), with 1 Nb at 2.16 Å and 1 O at 1.44 Å. Form H, which is 0.62 eV higher, is at (0.31, 0.22, 0.14), with 1 Nb at 2.03 Å and 1 O at 1.45 Å. Energies are counted from the interstitial's lowest form. The interstitial's lowest hops are one from form A to form C, in which 2 atoms move together, by 1.07 and 0.85 Å, with its saddle at 1.10 eV (0.32 in the smaller cell); one from form E to form G, in which 2 atoms move together, by 0.91 and 0.85 Å, at 1.28 eV (0.54 in the smaller cell); one from form F to form H, in which 2 atoms move, but not in step, by 3.58 and 0.78 Å, at 1.41 eV in the smaller cell; one from form G to form G, in which 2 atoms move together, by 0.91 and 0.91 Å, at 1.51 eV (0.73 in the smaller cell); one from form B to form F, of 2.65 Å, at 1.64 eV (0.99 in the smaller cell). A saddle that is given only for the smaller cell couldn't be followed into the larger. Of 80 candidate hops, 13 were followed to a saddle. As the potential relaxes them, without DFT, the hops that it followed to a saddle cross the crystal along a at 1.64 eV, which is at best an upper limit. That figure doesn't count as a value. Halfway along, and roughly relaxed by the potential in the smaller cell, one hop whose saddle wasn't reached lies at 0.01 eV. The search broke down there, so that is no result. Its band had its highest image at 21.11 eV when given up, which is no result either. Every barrier, place, length and energy here, but the perfect crystal's, comes from structures that the learned potential relaxed and DFT didn't. Fixed settings of the search for hops, unless a run says otherwise: BFGS relaxes the defect's forms to 0.015 eV/Å or for 150 steps, whichever comes first. Each hop is first relaxed halfway along, in up to 5 of the roomiest ways past the atoms in between. Only hops that may bear on a barrier, and a few more, get a band, by one of those ways. Another way gets one only if its middle lies below that band's top, so a lower way can be missed. A band starts with 5 to 9 images between its ends, and has springs of 1 eV/Å² and the improved tangent. FIRE moves it to 0.3 eV/Å or for 25 steps, and then, with its top image climbing and looser limits for the others, to 0.04 eV/Å or for 80 steps. A band that passes a resting place is split there. A top image that hasn't settled is then moved on its own, by BFGS. A hop is given up if its ends relax to other places, if over 0.12 eV/Å is left on its top image, or if an atom jumps over 2.2 Å between images. In a larger cell BFGS relaxes each form and saddle to 0.01 eV/Å or for 110 steps, with a saddle kept from moving along its unstable mode, or along its band if none is found. It counts as lost there if its fastest atom's distance to one of its 4 nearest neighbours changes by over 0.3 Å. Any band still running 120 minutes into the search is stopped, and so is any relaxation at 180 minutes. Fixed settings of the denser bands in PET-MAD: up to 12 hops that still have no saddle, and may decide the easiest path or the barrier that was asked for, get such bands from two starts, and keep the lower. Those have 7 to 35 images between their ends, whatever number the run has set, and springs of 5 eV/Å². FIRE moves them whole for up to 250 steps, and only then do their top images climb, by BFGS. They are given up 220 minutes into the search, and in this potential the search's other two limits on time are 180 minutes longer than usual. Within one search, any second potential only recalculates the energies, with no atom moved, and its figures aren't given here."]}, "run_times": {"this_calculation": ["The learned potential PET-MAD, relaxations and nudged elastic bands for an interstitial's hops, then single points of the smaller cell in PET-OMat (89 atoms, at least 13 paths, minima and saddles relaxed again with 265 atoms): 5.2 h on 16 vCPUs (AMD EPYC).", "The learned potential PET-OMat, relaxations and nudged elastic bands for an interstitial's hops, unfinished (89 atoms): 2.9 min on 16 vCPUs (AMD EPYC).", "Together these used 84 vCPU-hours."]}}